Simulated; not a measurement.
{"formula": "Sr4Ga2O7", "space_group": "P2_1/c", "property": "pair of antisites", "of": {"defect": "Ga and Sr on each other's sites", "charge": 0}, "method": {"name": "r²SCAN supercell, relaxed in a fixed cell", "program": "dft", "known_error": "It wasn't checked against measurement; in our tests larger cells changed it by up to 0.52 eV, and may change it by more where the two atoms aren't neighbours or leave their sites."}, "notes": ["Only the neutral defect was calculated, though in a crystal with a gap a charged one may cost less.", "An element's sites are numbered in the order in which the structure lists them.", "The remaining notes are on the crystal's structure and ground state.", "The gap in r²SCAN is typically 20 to 30% too narrow, by our tests."], "values": {"energy_to_exchange_two_nearby_atoms_eV": null}, "structure": {"cell": {"a": 16.947, "b": 10.21, "c": 7.01, "beta": 97.86}, "sites": [["Sr", "4e", 0.0888, 0.2074, 0.994], ["Sr", "4e", 0.0922, 0.5671, 0.1493], ["Sr", "4e", 0.242, 0.7139, 0.4609], ["Sr", "4e", 0.2523, 0.0475, 0.2935], ["Sr", "4e", 0.407, 0.2333, 0.0445], ["Sr", "4e", 0.4161, 0.6057, 0.148], ["Ga", "4e", 0.0685, 0.57, 0.7072], ["Ga", "4e", 0.268, 0.0629, 0.7991], ["Ga", "4e", 0.4115, 0.5759, 0.6855], ["O", "2a", 0, 0, 0], ["O", "4e", 0.0098, 0.1391, 0.6588], ["O", "4e", 0.1104, 0.0817, 0.3291], ["O", "4e", 0.1415, 0.6987, 0.6935], ["O", "4e", 0.1851, 0.0335, 0.937], ["O", "4e", 0.2523, 0.5616, 0.1076], ["O", "4e", 0.2925, 0.2269, 0.731], ["O", "4e", 0.336, 0.6797, 0.7769], ["O", "4e", 0.3622, 0.5057, 0.4502], ["O", "4e", 0.4254, 0.062, 0.3567], ["O", "4e", 0.4962, 0.681, 0.6708]], "relaxed_in": "r²SCAN", "starting_structure": "a guess, made by putting other elements into another crystal's structure, and relaxing or resizing it with learned potentials"}, "ground_state": {"method": "r²SCAN", "program": "dft", "energy_above_hull_meV_per_atom": 0, "magnetic_order": "none"}, "notes_on_the_results": {"notes": ["Its energy isn't settled. Of the 105 atoms over 5.0 Å away, it moves 2 by more than the 0.5 Å that is allowed. The largest such move is Sr's 0.87 Å, so the supercell may be too small for it, or the crystal unstable. In a supercell of 156 atoms that repeats every 12.4 Å, the calculation gave 2.51 eV for the exchange of Ga1–Sr3 (3.89 Å). The swap is set against the supercell relaxed without it, which lies 0.05 eV above the undistorted crystal. A lone swap's energy in this crystal may be very different, so nothing here counts as a value. A learned potential (PET-OMat) gave DFT its first guess."]}, "run_times": {"this_property": ["Choice of a supercell: 1 s on 16 vCPUs (AMD EPYC).", "The learned potential PET-OMat, relaxations of a supercell with an antisite pair (156 atoms, 28 defect positions): 12 min on 16 vCPUs (AMD EPYC).", "r²SCAN relaxation in a fixed cell, 14 runs (156 atoms, 3 k-points): from 64 s (6 steps) to 2.5 min (15 steps) on 16 vCPUs (AMD EPYC), summing to 20 min.", "r²SCAN single point, 31 runs: from 8 s (78 atoms, 6 k-points) to 1.8 min (156 atoms, 8 k-points) on 16 vCPUs (AMD EPYC), summing to 39 min.", "Together these used 19 vCPU-hours.", "Its runs, timed or not, include those on the perfect crystal."]}}